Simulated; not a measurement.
{"material": "Pnma BaCu₂Se₂(001) on P2₁/c Ba₃P₁₄(10-1)", "family": "junctions of semiconductors and insulators", "design": {"substrate": "Ba3P14", "film": "BaCu2Se2", "fit": 1}, "method": "One abrupt interface between two stoichiometric slabs in vacuum, at 0 K, with the film strained to the substrate. Indices are on the axes of each space group's standard setting. Each crystal was relaxed beforehand in r²SCAN+rVV10 in VASP. The learned potential PET-MAD ranked its faces and endings, and with D3 chose the arrangement, and but for magnetic metals and some other magnets set the film's thinning and inner displacements and each slab's far face, which DFT holds as they are. r²SCAN+rVV10 in our DFT code (PAW, 480 eV, dipole correction) relaxed up to 6 Å on each side of the interface, and the same atoms of each slab alone, for up to three pairs of endings. The values are those of the pair with the highest work of separation less the cost of its two cuts, which is the potential's less what the bare slabs gain in DFT. Band edges are those of the unstrained bulk crystals in HSE06, plus any spin–orbit shift from r²SCAN in VASP, lined up by the atoms' potentials in each slab's middle, and followed to the interface along any field there.", "check_against_measurements": {"summary": "The valence offsets were compared with published measurements on 103 pairs, whatever face was measured, and the conduction offsets on 40, many of them derived from measured gaps. They were 0.91 and 0.93 eV off (root mean square). Half of the valence offsets were within 0.38 eV, but 19 missed by over 1 eV, and the worst by 3.9 eV. Sorted afterwards, those with a face that is said to be made neutral by a partly filled plane, or with a warning of a field, did no better than predicting no change, and those with a gap of over 6 eV were about 1.2 eV off. The work and the dipole are unchecked. About a fifth of the library was added after this comparison: most of its magnets, ordered alloys and semimetals, every crystal of over 24 atoms, and those with Pr, Nd or a noble gas.", "properties": {"valence offset": {"bar": "missed, with a mean error in a change of 0.92 eV, against a bar of 0.35 and 1.76 for predicting no change", "least_change_taken_as_resolved": "0.95 eV"}, "conduction offset": {"bar": "missed, with a mean error in a change of 0.70 eV, against a bar of 0.35 and 1.42 for predicting no change", "least_change_taken_as_resolved": "0.95 eV"}}}, "warnings": ["Only those faces of Ba₃P₁₄ that have small cells were tried, so it may have one of lower energy.", "Nothing tests how far the two crystals would react in time, or whether this interface could be grown. Other faces, endings or oxygen contents can give very different values."], "caution": "Some of these results are doubtful; see the notes after them.", "substrate": {"formula": "Ba3P14", "space_group": "P2_1/c", "lattice_lengths_A": [6.536, 12.994, 11.892], "face": "(10-1)", "cells_in_the_ending": 1, "outer_planes_before_relaxing": "P, P at 0.4 Å, Ba at 0.8 Å, P₂ at 1.8 Å (the cut goes through a plane of P₅, and leaves it partly filled, with P)", "on_the_relaxed_bare_face": "each element's outermost atom lies at a depth of 0.0 Å for P and 1.2 Å for Ba", "hse06_gap_eV": 2.43, "r2scan_rvv10_gap_without_spin_orbit_coupling_eV": 1.98, "spin_orbit_coupling_included": true, "bare_ionisation_energy_eV": 5.18, "bare_electron_affinity_eV": 2.74}, "film": {"formula": "BaCu2Se2", "space_group": "Pnma", "lattice_lengths_A": [9.511, 4.175, 10.752], "face": "(001)", "cells_in_the_ending": 1, "outer_planes_before_relaxing": "Cu, CuSe at 0.8 Å, CuSe at 1.6 Å, Cu at 2.4 Å", "on_the_relaxed_bare_face": "each element's outermost atom lies at a depth of 0.0 Å for Se, 0.0 Å for Cu and 2.8 Å for Ba", "note": "The lattice lengths are the unstrained crystal's, and the bare levels the strained film's.", "hse06_gap_eV": 1.69, "r2scan_rvv10_gap_without_spin_orbit_coupling_eV": 1.0, "spin_orbit_coupling_included": true, "bare_ionisation_energy_eV": 5.42, "bare_electron_affinity_eV": 3.73}, "fit": "3 cells of BaCu₂Se₂(001) on 1 of Ba₃P₁₄(10-1), with [100] along [101], in 129.8 Å² and 252 atoms; the film is strained by +5.0% and +3.7% in the plane and −2.9% along its normal", "values": {"valence_offset_eV": 0.75, "conduction_offset_eV": 0.0, "work_of_separation_J_per_m2": 0.85, "shortest_distance_across_A": 2.18, "interface_dipole_eV": 0.99, "alignment": "between types I and II, as the two conduction edges are nearly level"}, "standard_errors": {}, "definitions": {"valence_offset_eV": "The film's valence edge less the substrate's.", "conduction_offset_eV": "The film's conduction edge less the substrate's.", "work_of_separation_J_per_m2": "The energy to part the interface into two relaxed slabs, with the film still strained.", "shortest_distance_across_A": "The shortest distance between an atom of the substrate and one of the film.", "interface_dipole_eV": "How far joining raises the film's levels against the substrate's, from where a common vacuum level puts them."}, "search": ["the learned potential PET-MAD, with D3's dispersion, relaxed 96 placings of 3 pairs of endings, and has a work of separation of 0.90 J/m² for this one", "Ba₃P₁₄ ends, before relaxing and in one cell of its face, in P, P at 0.4 Å, Ba at 0.8 Å, P₂ at 1.8 Å (the cut goes through a plane of P₅, and leaves it partly filled, with P)", "BaCu₂Se₂ ends, before relaxing and in one cell of its face, in Cu, CuSe at 0.8 Å, CuSe at 1.6 Å, Cu at 2.4 Å"], "other_endings": ["in the same DFT with BaCu₂Se₂ ending in CuSe, Cu at 0.8 Å, BaSe at 1.4 Å, which ranks 0.26 J/m² behind: valence offset +0.28 eV, conduction offset −0.47 eV, dipole −0.06 eV and work of separation 0.62 J/m², with a bare ionisation energy of 4.84 eV for BaCu₂Se₂ and Cu–P nearest across (its joined cell's furthest atom, of Cu, moved 1.57 Å; less sure, for a rearranged joined cell and a rearranged bare slab)", "in the same DFT with BaCu₂Se₂ ending in BaSe, BaSe at 1.7 Å, Cu at 2.4 Å, which ranks 0.35 J/m² behind: valence offset +1.51 eV, conduction offset +0.77 eV, dipole −0.51 eV and work of separation 0.52 J/m², with a bare ionisation energy of 3.15 eV for BaCu₂Se₂ and Se–Ba nearest across (its joined cell's furthest atom, of Ba, moved 1.03 Å; less sure, for a field in a slab)"], "bonding": "shortest distance across 2.18 Å (Cu–P, the film's atom first); contacts within 1.17 times their covalent radii and 0.7 Å of both atoms' shortest: Cu–P 4.6 per nm² at 2.18–2.27 Å, Se–Ba 3.1 per nm² at 3.09–3.69 Å, Cu–Ba 0.8 per nm² at 3.46 Å", "structure": {"cell_A": [[9.986, 0.0, 0.0], [0.0, 12.994, 0.0], [0.0, 0.0, 60.48]], "symbols": "P P Ba P P P P P Ba P P P P P P P Ba Ba P P P P P P P Ba P P P P P P P Ba Ba P P P P P P P Ba P P P P P P P Ba Ba P P P P P P P Ba P P P P P P P Ba Ba P P P P P P P Ba P P P P P P P Ba Ba P P P P P P P Ba P P P P P Ba P P Se Ba Ba Se Cu Cu Se Se Cu Cu Se Ba Ba Se Cu Cu Se Se Cu Cu Se Ba Ba Se Cu Cu Se Se Cu Cu Se Ba Ba Se Cu Cu Se Se Cu Cu Se Ba Ba Se Cu Cu Se Se Cu Cu Se Ba Ba Se Cu Cu Se Se Cu Cu Se Ba Ba Se Cu Cu Se Se Cu Cu Se Ba Ba Se Cu Cu Se Se Cu Cu Se Ba Ba Se Cu Cu Se Se Cu Cu Se Ba Ba Se Cu Cu Se Se Cu Cu Se Ba Ba Se Cu Cu Se Se Cu Cu Se Ba Ba Se Cu Cu Se Se Cu Cu Se Ba Ba Se Cu Cu Se Se Cu Cu Se Ba Ba Se Cu Cu Se Se Cu Cu Se Ba Ba Se Cu Cu Se Se Cu Cu", "substrate_atoms": 102, "positions_from_the_learned_potential_A": [[2.06, 5.46, 6.59], [2.89, 3.46, 6.97], [9.08, 4.78, 7.81], [4.71, 3.88, 8.12], [1.55, 2.73, 8.56], [2.1, 6.17, 8.61], [8.72, 8.34, 8.79], [6.65, 7.5, 9.01], [9.95, 12.92, 9.57], [3.83, 5.17, 9.59], [6.99, 0.93, 9.82], [1.7, 4.38, 9.97], [8.32, 6.6, 10.2], [8.81, 10.0, 10.14], [7.95, 2.84, 10.32], [5.65, 8.83, 10.37], [3.97, 2.03, 10.75], [1.33, 8.31, 11.3], [9.69, 2.36, 11.57], [7.35, 9.34, 11.64], [6.57, 3.61, 11.82], [6.95, 0.13, 11.83], [3.65, 11.07, 11.96], [8.29, 7.41, 12.17], [1.54, 11.88, 12.24], [5.14, 6.48, 12.53], [8.66, 1.06, 12.96], [1.96, 5.66, 13.15], [6.59, 1.92, 13.18], [3.25, 12.89, 13.25], [3.72, 9.43, 13.38], [2.86, 3.7, 13.52], [0.6, 10.6, 13.67], [8.87, 4.54, 13.94], [6.34, 11.03, 14.49], [4.63, 4.1, 14.76], [2.36, 10.2, 14.91], [1.5, 2.93, 15.05], [1.98, 6.39, 15.18], [8.62, 8.42, 15.25], [3.27, 12.17, 15.28], [6.5, 7.6, 15.5], [0.1, 0.0, 15.85], [3.69, 5.39, 16.2], [6.92, 0.83, 16.42], [1.57, 4.57, 16.45], [8.21, 6.6, 16.52], [8.69, 10.06, 16.65], [7.83, 2.8, 16.79], [5.57, 8.89, 16.94], [3.85, 1.96, 17.21], [1.32, 8.46, 17.76], [9.59, 2.39, 18.03], [7.33, 9.29, 18.18], [6.47, 3.56, 18.32], [6.94, 0.11, 18.45], [3.6, 11.07, 18.52], [8.24, 7.32, 18.55], [1.48, 11.89, 18.77], [5.07, 6.5, 19.12], [8.66, 1.1, 19.47], [1.9, 5.67, 19.69], [6.54, 1.92, 19.72], [3.2, 12.89, 19.79], [3.67, 9.43, 19.92], [2.81, 3.7, 20.06], [0.55, 10.6, 20.21], [8.82, 4.54, 20.48], [6.29, 11.03, 21.03], [4.57, 4.1, 21.3], [2.31, 10.2, 21.45], [1.45, 2.93, 21.59], [1.95, 6.38, 21.72], [8.53, 8.37, 21.78], [3.2, 12.17, 21.82], [6.47, 7.47, 22.07], [9.96, 0.02, 22.3], [3.67, 5.39, 22.77], [6.79, 0.89, 22.92], [1.53, 4.59, 23.01], [8.23, 6.55, 23.11], [8.59, 10.05, 23.14], [7.71, 2.87, 23.3], [5.48, 8.71, 23.55], [3.8, 1.93, 23.65], [1.25, 8.47, 24.17], [9.56, 2.45, 24.37], [7.27, 9.23, 24.68], [6.37, 3.55, 24.91], [6.94, 0.11, 24.91], [3.56, 10.95, 25.17], [8.26, 7.33, 25.13], [1.42, 11.76, 24.94], [5.34, 6.43, 26.06], [8.71, 1.15, 25.81], [6.69, 1.95, 26.28], [2.89, 12.85, 26.19], [3.4, 9.37, 26.66], [0.2, 10.64, 26.35], [6.52, 10.95, 27.41], [1.74, 10.21, 27.83], [2.3, 12.34, 28.2], [6.61, 4.34, 53.89], [4.27, 2.17, 53.72], [8.81, 2.16, 52.46], [1.69, 4.33, 52.36], [6.02, 4.34, 51.56], [2.24, 2.18, 51.04], [4.9, 2.17, 50.81], [8.1, 4.33, 50.14], [0.73, 4.33, 50.07], [7.07, 2.16, 49.35], [1.22, 2.16, 48.77], [3.99, 4.34, 48.71], [8.99, 4.34, 47.11], [6.21, 2.16, 47.05], [1.99, 2.15, 46.43], [5.62, 4.3, 45.76], [3.02, 4.31, 45.71], [9.88, 2.16, 44.89], [7.29, 2.18, 44.83], [0.93, 4.32, 44.17], [6.69, 4.32, 43.55], [3.91, 2.14, 43.49], [8.91, 2.13, 41.89], [1.7, 4.31, 41.83], [5.92, 4.32, 41.21], [2.29, 2.17, 40.54], [4.89, 2.17, 40.49], [8.02, 4.3, 39.66], [0.63, 4.3, 39.61], [6.98, 2.15, 38.95], [1.22, 2.16, 38.32], [3.99, 4.34, 38.27], [8.99, 4.34, 36.66], [6.21, 2.16, 36.61], [1.99, 2.15, 35.98], [5.62, 4.3, 35.32], [3.02, 4.31, 35.27], [9.88, 2.16, 34.44], [7.29, 2.18, 34.39], [0.93, 4.32, 33.73], [6.68, 4.38, 33.06], [4.07, 2.13, 33.14], [8.77, 2.21, 31.53], [1.77, 4.28, 31.31], [6.08, 4.6, 30.63], [2.42, 2.1, 30.42], [4.89, 2.14, 30.05], [8.02, 4.29, 28.95], [0.21, 4.28, 29.64], [6.72, 2.05, 28.49], [6.61, 8.67, 53.89], [4.27, 6.5, 53.72], [8.81, 6.5, 52.46], [1.69, 8.67, 52.36], [6.02, 8.67, 51.56], [2.24, 6.51, 51.04], [4.9, 6.5, 50.81], [8.1, 8.66, 50.14], [0.73, 8.66, 50.07], [7.07, 6.49, 49.35], [1.22, 6.49, 48.77], [3.99, 8.67, 48.71], [8.99, 8.67, 47.11], [6.21, 6.49, 47.05], [1.99, 6.48, 46.43], [5.62, 8.63, 45.76], [3.02, 8.64, 45.71], [9.88, 6.5, 44.89], [7.29, 6.51, 44.83], [0.93, 8.65, 44.17], [6.69, 8.65, 43.55], [3.91, 6.47, 43.49], [8.91, 6.47, 41.89], [1.7, 8.64, 41.83], [5.92, 8.65, 41.21], [2.29, 6.5, 40.54], [4.89, 6.5, 40.49], [8.02, 8.64, 39.66], [0.63, 8.63, 39.61], [6.98, 6.48, 38.95], [1.22, 6.49, 38.32], [3.99, 8.67, 38.27], [8.99, 8.67, 36.66], [6.21, 6.49, 36.61], [1.99, 6.48, 35.98], [5.62, 8.63, 35.32], [3.02, 8.64, 35.27], [9.88, 6.5, 34.44], [7.29, 6.51, 34.39], [0.93, 8.65, 33.73], [6.68, 8.63, 33.07], [4.09, 6.51, 33.05], [9.0, 6.59, 31.52], [1.72, 8.51, 31.43], [6.14, 8.48, 30.55], [2.41, 6.45, 30.44], [4.79, 6.51, 29.73], [8.25, 8.59, 29.02], [0.67, 8.97, 29.35], [7.13, 6.5, 29.04], [6.61, 0.01, 53.89], [4.27, 10.83, 53.72], [8.81, 10.83, 52.46], [1.69, 0.0, 52.36], [6.02, 0.0, 51.56], [2.24, 10.84, 51.04], [4.9, 10.83, 50.81], [8.1, 12.99, 50.14], [0.73, 12.99, 50.07], [7.07, 10.82, 49.35], [1.22, 10.82, 48.77], [3.99, 0.0, 48.71], [8.99, 0.01, 47.11], [6.21, 10.82, 47.05], [1.99, 10.82, 46.43], [5.62, 12.96, 45.76], [3.02, 12.97, 45.71], [9.88, 10.83, 44.89], [7.29, 10.84, 44.83], [0.93, 12.99, 44.17], [6.69, 12.98, 43.55], [3.91, 10.8, 43.49], [8.91, 10.8, 41.89], [1.7, 12.98, 41.83], [5.92, 12.99, 41.21], [2.29, 10.83, 40.54], [4.89, 10.83, 40.49], [8.02, 12.97, 39.66], [0.63, 12.97, 39.61], [6.98, 10.81, 38.95], [1.22, 10.82, 38.32], [3.99, 0.0, 38.27], [8.99, 0.01, 36.66], [6.21, 10.82, 36.61], [1.99, 10.82, 35.98], [5.62, 12.96, 35.32], [3.02, 12.97, 35.27], [9.88, 10.83, 34.44], [7.29, 10.84, 34.39], [0.93, 12.99, 33.73], [6.74, 0.04, 33.16], [3.77, 10.79, 32.93], [8.7, 10.83, 31.43], [1.67, 0.07, 31.49], [6.02, 0.06, 30.81], [3.87, 12.88, 29.64], [5.24, 10.83, 30.22], [8.19, 0.15, 29.22], [0.6, 0.19, 29.36], [9.61, 12.66, 27.2]], "relaxed_positions_A": [[2.06, 5.46, 6.59], [2.89, 3.46, 6.97], [9.08, 4.78, 7.81], [4.71, 3.88, 8.12], [1.55, 2.73, 8.56], [2.1, 6.17, 8.61], [8.72, 8.34, 8.79], [6.65, 7.5, 9.01], [9.95, 12.92, 9.57], [3.83, 5.17, 9.59], [6.99, 0.93, 9.82], [1.7, 4.38, 9.97], [8.32, 6.6, 10.2], [8.81, 10.0, 10.14], [7.95, 2.84, 10.32], [5.65, 8.83, 10.37], [3.97, 2.03, 10.75], [1.33, 8.31, 11.3], [9.69, 2.36, 11.57], [7.35, 9.34, 11.64], [6.57, 3.61, 11.82], [6.95, 0.13, 11.83], [3.65, 11.07, 11.96], [8.29, 7.41, 12.17], [1.54, 11.88, 12.24], [5.14, 6.48, 12.53], [8.66, 1.06, 12.96], [1.96, 5.66, 13.15], [6.59, 1.92, 13.18], [3.25, 12.89, 13.25], [3.72, 9.43, 13.38], [2.86, 3.7, 13.52], [0.6, 10.6, 13.67], [8.87, 4.54, 13.94], [6.34, 11.03, 14.49], [4.63, 4.1, 14.76], [2.36, 10.2, 14.91], [1.5, 2.93, 15.05], [1.98, 6.39, 15.18], [8.62, 8.42, 15.25], [3.27, 12.17, 15.28], [6.5, 7.6, 15.5], [0.1, 0.0, 15.85], [3.69, 5.39, 16.2], [6.92, 0.83, 16.42], [1.57, 4.57, 16.45], [8.21, 6.6, 16.52], [8.69, 10.06, 16.65], [7.83, 2.8, 16.79], [5.57, 8.89, 16.94], [3.85, 1.96, 17.21], [1.32, 8.46, 17.76], [9.59, 2.39, 18.03], [7.33, 9.29, 18.18], [6.47, 3.56, 18.32], [6.94, 0.11, 18.45], [3.6, 11.07, 18.52], [8.24, 7.32, 18.55], [1.48, 11.89, 18.77], [5.07, 6.5, 19.12], [8.66, 1.1, 19.47], [1.9, 5.67, 19.69], [6.54, 1.92, 19.72], [3.2, 12.89, 19.79], [3.67, 9.43, 19.92], [2.81, 3.7, 20.06], [0.55, 10.6, 20.21], [8.82, 4.54, 20.48], [6.29, 11.03, 21.03], [4.57, 4.1, 21.3], [2.31, 10.2, 21.45], [1.45, 2.93, 21.59], [1.96, 6.39, 21.72], [8.53, 8.36, 21.77], [3.21, 12.17, 21.82], [6.47, 7.46, 22.08], [9.97, 0.04, 22.31], [3.67, 5.4, 22.77], [6.8, 0.88, 22.91], [1.55, 4.59, 23.01], [8.24, 6.55, 23.11], [8.6, 10.05, 23.13], [7.68, 2.89, 23.27], [5.5, 8.71, 23.55], [3.84, 1.91, 23.66], [1.24, 8.46, 24.17], [9.53, 2.5, 24.37], [7.29, 9.23, 24.68], [6.37, 3.58, 24.9], [6.92, 0.11, 24.91], [3.53, 10.94, 25.18], [8.26, 7.32, 25.13], [1.41, 11.75, 24.97], [5.37, 6.44, 26.1], [8.71, 1.18, 25.8], [6.66, 1.97, 26.27], [2.9, 12.84, 26.2], [3.4, 9.37, 26.67], [0.2, 10.63, 26.39], [6.5, 10.96, 27.42], [1.76, 10.2, 27.86], [2.36, 12.32, 28.23], [6.62, 4.33, 53.89], [4.27, 2.16, 53.73], [8.82, 2.16, 52.47], [1.69, 4.33, 52.37], [6.02, 4.33, 51.57], [2.25, 2.17, 51.04], [4.91, 2.16, 50.82], [8.11, 4.32, 50.14], [0.73, 4.32, 50.08], [7.07, 2.16, 49.36], [1.22, 2.16, 48.77], [4.0, 4.33, 48.72], [8.99, 4.33, 47.11], [6.22, 2.15, 47.06], [1.99, 2.15, 46.44], [5.62, 4.3, 45.77], [3.03, 4.3, 45.72], [9.89, 2.16, 44.89], [7.29, 2.17, 44.84], [0.93, 4.32, 44.18], [6.69, 4.31, 43.55], [3.92, 2.13, 43.5], [8.91, 2.13, 41.89], [1.7, 4.31, 41.84], [5.92, 4.32, 41.21], [2.29, 2.17, 40.55], [4.89, 2.16, 40.5], [8.02, 4.3, 39.67], [0.63, 4.3, 39.62], [6.99, 2.14, 38.96], [1.22, 2.16, 38.33], [4.0, 4.33, 38.28], [8.99, 4.33, 36.67], [6.22, 2.15, 36.61], [1.99, 2.15, 35.99], [5.62, 4.3, 35.33], [3.03, 4.3, 35.28], [9.89, 2.16, 34.45], [7.29, 2.17, 34.39], [0.93, 4.32, 33.74], [6.7, 4.37, 33.06], [4.08, 2.12, 33.13], [8.78, 2.22, 31.52], [1.75, 4.27, 31.31], [6.08, 4.58, 30.6], [2.45, 2.08, 30.4], [4.9, 2.14, 30.04], [8.02, 4.31, 28.92], [0.21, 4.3, 29.62], [6.75, 2.12, 28.49], [6.62, 8.66, 53.89], [4.27, 6.5, 53.73], [8.82, 6.49, 52.47], [1.69, 8.66, 52.37], [6.02, 8.66, 51.57], [2.25, 6.5, 51.04], [4.91, 6.5, 50.82], [8.11, 8.66, 50.14], [0.73, 8.66, 50.08], [7.07, 6.49, 49.36], [1.22, 6.49, 48.77], [4.0, 8.66, 48.72], [8.99, 8.66, 47.11], [6.22, 6.48, 47.06], [1.99, 6.48, 46.44], [5.62, 8.63, 45.77], [3.03, 8.63, 45.72], [9.89, 6.49, 44.89], [7.29, 6.5, 44.84], [0.93, 8.65, 44.18], [6.69, 8.64, 43.55], [3.92, 6.47, 43.5], [8.91, 6.46, 41.89], [1.7, 8.64, 41.84], [5.92, 8.65, 41.21], [2.29, 6.5, 40.55], [4.89, 6.49, 40.5], [8.02, 8.63, 39.67], [0.63, 8.63, 39.62], [6.99, 6.47, 38.96], [1.22, 6.49, 38.33], [4.0, 8.66, 38.28], [8.99, 8.66, 36.67], [6.22, 6.48, 36.61], [1.99, 6.48, 35.99], [5.62, 8.63, 35.33], [3.03, 8.63, 35.28], [9.89, 6.49, 34.45], [7.29, 6.5, 34.39], [0.93, 8.65, 33.74], [6.7, 8.62, 33.09], [4.1, 6.51, 33.04], [9.0, 6.59, 31.52], [1.71, 8.52, 31.43], [6.1, 8.45, 30.51], [2.38, 6.44, 30.44], [4.76, 6.49, 29.73], [8.27, 8.58, 28.98], [0.66, 8.94, 29.35], [7.09, 6.52, 29.1], [6.62, 0.0, 53.89], [4.27, 10.83, 53.73], [8.82, 10.82, 52.47], [1.69, -0.0, 52.37], [6.02, 0.0, 51.57], [2.25, 10.83, 51.04], [4.91, 10.83, 50.82], [8.11, 12.99, 50.14], [0.73, 12.99, 50.08], [7.07, 10.82, 49.36], [1.22, 10.82, 48.77], [4.0, -0.0, 48.72], [8.99, 0.0, 47.11], [6.22, 10.82, 47.06], [1.99, 10.81, 46.44], [5.62, 12.96, 45.77], [3.03, 12.97, 45.72], [9.89, 10.82, 44.89], [7.29, 10.83, 44.84], [0.93, 12.98, 44.18], [6.69, 12.97, 43.55], [3.92, 10.8, 43.5], [8.91, 10.79, 41.89], [1.7, 12.97, 41.84], [5.92, 12.98, 41.21], [2.29, 10.83, 40.55], [4.89, 10.82, 40.5], [8.02, 12.96, 39.67], [0.63, 12.96, 39.62], [6.99, 10.8, 38.96], [1.22, 10.82, 38.33], [4.0, -0.0, 38.28], [8.99, 0.0, 36.67], [6.22, 10.82, 36.61], [1.99, 10.81, 35.99], [5.62, 12.96, 35.33], [3.03, 12.97, 35.28], [9.89, 10.82, 34.45], [7.29, 10.83, 34.39], [0.93, 12.98, 33.74], [6.76, 0.03, 33.18], [3.77, 10.79, 32.93], [8.69, 10.83, 31.41], [1.65, 0.08, 31.49], [6.04, 0.08, 30.83], [3.92, 12.86, 29.64], [5.31, 10.81, 30.26], [8.2, 0.17, 29.2], [0.6, 0.16, 29.34], [9.56, 12.66, 27.19]], "largest_force_eV_per_A": 0.059}, "notes_on_the_results": {"warnings": ["Ba₃P₁₄'s bare levels, and so the dipole, are those of its partly filled plane, and may be far from a real surface's. So may the line-up, where the crystals hardly bond.", "In the slab of BaCu₂Se₂, the elements' potentials have shifted from the bulk's by amounts that differ by 0.35 eV, and their mean places its edges.", "The joined cell has rearranged, moving an atom of Cu in BaCu₂Se₂ by 3.4 Å, and another search could end elsewhere.", "The crystals have begun to react or mix, and the values include that. These atoms have lost at least half of their shortest bonds to their own crystal, and are bonded to the other: 1 Cu of BaCu₂Se₂ (from Se to P).", "Alone, the slab of BaCu₂Se₂ has rearranged, moving an atom of Cu by 3.2 Å. Its bare levels are that slab's, and the work is measured against it."]}, "run_times": ["structure search with the learned potential PET-MAD and D3 (252 atoms): 973 s on 16 vCPUs (AMD EPYC).", "r²SCAN+rVV10 potentials and edges of a bulk crystal in our DFT code, 2 runs (20 to 34 atoms): 10 to 13 s each on 16 vCPUs (AMD EPYC).", "HSE06 band edges of a bulk crystal in our DFT code, 2 runs (20 to 34 atoms): 10 to 23 s each on 60 vCPUs (AMD EPYC).", "r²SCAN+rVV10 relaxation of a slab in our DFT code, 7 runs (102 to 252 atoms): 85 to 2,071 s each on 16 vCPUs (AMD EPYC, Intel Xeon).", "r²SCAN+rVV10 single point of a slab in our DFT code, 7 runs (102 to 252 atoms): 45 to 647 s each on 16 vCPUs (AMD EPYC)."]}